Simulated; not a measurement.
{"series": "Clusters of 6 atoms on bare IrO₂(110)", "what_changes": "the metal", "about": "These values are gathered from the members' own records, and the series may have further members that aren't given here. A pair of members is compared in the methods that have both. The methods disagree on it if two put it in opposite orders, each by more than any stated margin, and it's otherwise too close to tell if one is within that margin. Signs are counted likewise. A percentage is null where the mean size is within the margin. Agreement between methods doesn't show that they're right.", "quantities": [{"quantity": "heaped less flat, for the whole cluster (positive if flat is lower), in eV", "methods_and_checks": ["Slab DFT in our DFT code, on the lowest flat and heaped clusters that a search with learned potentials and DFT found. Each semilocal method relaxed those, and any hybrid's or VASP's values are single points. A positive binding is a gain. One that breaks or much stretches a bond of the slab counts as reacted, and is used only where no other was found, or where most clusters react. A cluster is heaped if an atom sits on top of others, or stands over 1.2 Å above one and clearly further from the slab, so an upright one counts. Any other is called flat, and can be tilted, puckered or even three-dimensional. Either may be a saddle. This method missed our own marks against measurements. In r²SCAN+rVV10, dimers' binding on metals had a median error of 47% (0.09 eV; always guessing the measured median gives 34%), too strong in 6 of 14, with the right sign in 10 of 11 changes over 0.1 eV. Lone atoms' binding, nearly all on metals, had a median error of 26% (0.53 eV; always guessing the measured median gives 15%), too strong in 21 of 26, with the right sign in 48 of 62 changes over 0.1 eV. Whether the flat cluster of six is the lower gave the observed wetting in 50 of 59 pairs, and wrongly said 'wets' in 9 and 'does not wet' in 0, while guessing that metals alone are wetted gets 50. No nitride, silica or passivated face was among these. The search can miss a form's lowest cluster, and the slab, its mesh or a sheet's cell can be too small. A search of twice the effort from another seed, on 25 random pairs whose surface mostly stays intact, ended over 0.1 eV lower for 8 of 129 structures and as much higher for 1 (by at most 1.2 eV, or 11% of that one's binding against free atoms). It found 6 forms that the first hadn't, and missed 3. With a denser mesh (and a metal one layer thicker) or a wider sheet, the binding per atom of 12 clusters of four against free atoms moved by at most 0.09 eV (2%). Heaped less flat moved by at most 0.11 eV (10% of its mean size), but for one case whose new search missed the lowest heap, by 2.0 eV."], "members": [{"member": "Co", "note": "Its own record lists doubts.", "r²SCAN+rVV10": 0.38, "RPBE": -0.06}, {"member": "Cu", "note": "Its own record lists doubts.", "r²SCAN+rVV10": 0.73, "RPBE": 0.27, "PBEsol": 0.47}, {"member": "Ir", "note": "Its own record lists doubts.", "r²SCAN+rVV10": -0.14, "RPBE": 0.0, "PBEsol": -0.21}, {"member": "Mo", "note": "A reacted structure lies 1.6 eV lower in r²SCAN+rVV10. Its own record lists doubts.", "r²SCAN+rVV10": -0.08, "RPBE": -0.5, "PBEsol": -0.2}, {"member": "Rh", "note": "Its own record lists doubts.", "r²SCAN+rVV10": -0.13, "RPBE": -0.62, "PBEsol": -0.25}, {"member": "Ru", "note": "Its own record lists doubts.", "r²SCAN+rVV10": -0.24, "RPBE": -1.82, "PBEsol": -1.48}, {"member": "W", "note": "A reacted structure lies 4.4 eV lower in r²SCAN+rVV10. Its own record lists doubts.", "r²SCAN+rVV10": -0.31, "RPBE": -0.74, "PBEsol": -0.65}], "agreement": {"margin": 0.05, "RPBE against r²SCAN+rVV10": {"on_each_member's_sign": {"agree": 5, "disagree": 1, "too_close_to_tell": 1}, "on_each_pair's_order": {"agree": 16, "disagree": 3, "too_close_to_tell": 2}, "mean_difference": -0.526, "mean_absolute_difference_as_percent_of_the_mean_size": 197.0, "mean_absolute_difference_in_changes_between_members_as_percent_of_their_mean_size": 120.6}, "PBEsol against r²SCAN+rVV10": {"on_each_member's_sign": {"agree": 6, "disagree": 0}, "on_each_pair's_order": {"agree": 11, "disagree": 1, "too_close_to_tell": 3}, "mean_difference": -0.358, "mean_absolute_difference_as_percent_of_the_mean_size": 131.9, "mean_absolute_difference_in_changes_between_members_as_percent_of_their_mean_size": 116.9}}}, {"quantity": "binding per atom, against lone adatoms, in eV", "methods_and_checks": ["Slab DFT in our DFT code, on the lowest flat and heaped clusters that a search with learned potentials and DFT found. Each semilocal method relaxed those, and any hybrid's or VASP's values are single points. A positive binding is a gain. One that breaks or much stretches a bond of the slab counts as reacted, and is used only where no other was found, or where most clusters react. A cluster is heaped if an atom sits on top of others, or stands over 1.2 Å above one and clearly further from the slab, so an upright one counts. Any other is called flat, and can be tilted, puckered or even three-dimensional. Either may be a saddle. This method missed our own marks against measurements. In r²SCAN+rVV10, dimers' binding on metals had a median error of 47% (0.09 eV; always guessing the measured median gives 34%), too strong in 6 of 14, with the right sign in 10 of 11 changes over 0.1 eV. Lone atoms' binding, nearly all on metals, had a median error of 26% (0.53 eV; always guessing the measured median gives 15%), too strong in 21 of 26, with the right sign in 48 of 62 changes over 0.1 eV. Whether the flat cluster of six is the lower gave the observed wetting in 50 of 59 pairs, and wrongly said 'wets' in 9 and 'does not wet' in 0, while guessing that metals alone are wetted gets 50. No nitride, silica or passivated face was among these. The search can miss a form's lowest cluster, and the slab, its mesh or a sheet's cell can be too small. A search of twice the effort from another seed, on 25 random pairs whose surface mostly stays intact, ended over 0.1 eV lower for 8 of 129 structures and as much higher for 1 (by at most 1.2 eV, or 11% of that one's binding against free atoms). It found 6 forms that the first hadn't, and missed 3. With a denser mesh (and a metal one layer thicker) or a wider sheet, the binding per atom of 12 clusters of four against free atoms moved by at most 0.09 eV (2%). Heaped less flat moved by at most 0.11 eV (10% of its mean size), but for one case whose new search missed the lowest heap, by 2.0 eV."], "members": [{"member": "Co", "note": "Its own record lists doubts.", "r²SCAN+rVV10": 0.41, "RPBE": 0.46}, {"member": "Cu", "note": "Its own record lists doubts.", "r²SCAN+rVV10": 0.5, "RPBE": 0.35, "PBEsol": 0.5}, {"member": "Ir", "note": "Its own record lists doubts.", "r²SCAN+rVV10": 1.65, "RPBE": 1.64, "PBEsol": 1.97}, {"member": "Mo", "note": "A reacted structure lies 1.6 eV lower in r²SCAN+rVV10. Its own record lists doubts.", "r²SCAN+rVV10": 0.2, "RPBE": 0.44, "PBEsol": 0.54}, {"member": "Rh", "note": "Its own record lists doubts.", "r²SCAN+rVV10": 0.77, "RPBE": 0.79, "PBEsol": 1.12}, {"member": "Ru", "note": "Its own record lists doubts.", "r²SCAN+rVV10": 1.11, "RPBE": 1.43, "PBEsol": 1.58}, {"member": "W", "note": "A reacted structure lies 4.4 eV lower in r²SCAN+rVV10. Its own record lists doubts.", "r²SCAN+rVV10": 0.28}], "agreement": {"margin": 0.04, "RPBE against r²SCAN+rVV10": {"on_each_member's_sign": {"agree": 6, "disagree": 0}, "on_each_pair's_order": {"agree": 12, "disagree": 2, "too_close_to_tell": 1}, "mean_difference": 0.0783, "mean_absolute_difference_as_percent_of_the_mean_size": 17.0, "mean_absolute_difference_in_changes_between_members_as_percent_of_their_mean_size": 32.5}, "PBEsol against r²SCAN+rVV10": {"on_each_member's_sign": {"agree": 5, "disagree": 0}, "on_each_pair's_order": {"agree": 9, "disagree": 0, "too_close_to_tell": 1}, "mean_difference": 0.296, "mean_absolute_difference_as_percent_of_the_mean_size": 35.0, "mean_absolute_difference_in_changes_between_members_as_percent_of_their_mean_size": 27.6}}}, {"quantity": "energy per atom over the bulk metal, in eV", "methods_and_checks": ["Slab DFT in our DFT code, on the lowest flat and heaped clusters that a search with learned potentials and DFT found. Each semilocal method relaxed those, and any hybrid's or VASP's values are single points. A positive binding is a gain. One that breaks or much stretches a bond of the slab counts as reacted, and is used only where no other was found, or where most clusters react. A cluster is heaped if an atom sits on top of others, or stands over 1.2 Å above one and clearly further from the slab, so an upright one counts. Any other is called flat, and can be tilted, puckered or even three-dimensional. Either may be a saddle. This method missed our own marks against measurements. In r²SCAN+rVV10, dimers' binding on metals had a median error of 47% (0.09 eV; always guessing the measured median gives 34%), too strong in 6 of 14, with the right sign in 10 of 11 changes over 0.1 eV. Lone atoms' binding, nearly all on metals, had a median error of 26% (0.53 eV; always guessing the measured median gives 15%), too strong in 21 of 26, with the right sign in 48 of 62 changes over 0.1 eV. Whether the flat cluster of six is the lower gave the observed wetting in 50 of 59 pairs, and wrongly said 'wets' in 9 and 'does not wet' in 0, while guessing that metals alone are wetted gets 50. No nitride, silica or passivated face was among these. The search can miss a form's lowest cluster, and the slab, its mesh or a sheet's cell can be too small. A search of twice the effort from another seed, on 25 random pairs whose surface mostly stays intact, ended over 0.1 eV lower for 8 of 129 structures and as much higher for 1 (by at most 1.2 eV, or 11% of that one's binding against free atoms). It found 6 forms that the first hadn't, and missed 3. With a denser mesh (and a metal one layer thicker) or a wider sheet, the binding per atom of 12 clusters of four against free atoms moved by at most 0.09 eV (2%). Heaped less flat moved by at most 0.11 eV (10% of its mean size), but for one case whose new search missed the lowest heap, by 2.0 eV."], "members": [{"member": "Co", "note": "Its own record lists doubts.", "r²SCAN+rVV10": 0.45, "RPBE": 0.78}, {"member": "Cu", "note": "Its own record lists doubts.", "r²SCAN+rVV10": 0.29, "RPBE": 0.33, "PBEsol": 0.43}, {"member": "Ir", "note": "Its own record lists doubts.", "r²SCAN+rVV10": 1.52, "RPBE": 1.44, "PBEsol": 1.68}, {"member": "Mo", "note": "A reacted structure lies 1.6 eV lower in r²SCAN+rVV10. Its own record lists doubts.", "r²SCAN+rVV10": 0.71, "RPBE": 0.88, "PBEsol": 0.92}, {"member": "Rh", "note": "Its own record lists doubts.", "r²SCAN+rVV10": 1.06, "RPBE": 1.03, "PBEsol": 1.27}, {"member": "Ru", "note": "Its own record lists doubts.", "r²SCAN+rVV10": 1.26, "RPBE": 1.15, "PBEsol": 1.4}, {"member": "W", "note": "A reacted structure lies 4.4 eV lower in r²SCAN+rVV10. Its own record lists doubts.", "r²SCAN+rVV10": 1.2, "RPBE": 1.31, "PBEsol": 1.32}], "agreement": {"margin": 0.04, "RPBE against r²SCAN+rVV10": {"on_each_member's_sign": {"agree": 7, "disagree": 0}, "on_each_pair's_order": {"agree": 20, "disagree": 1}, "mean_difference": 0.0614, "mean_absolute_difference_as_percent_of_the_mean_size": 13.4, "mean_absolute_difference_in_changes_between_members_as_percent_of_their_mean_size": 33.8}, "PBEsol against r²SCAN+rVV10": {"on_each_member's_sign": {"agree": 6, "disagree": 0}, "on_each_pair's_order": {"agree": 15, "disagree": 0}, "mean_difference": 0.163, "mean_absolute_difference_as_percent_of_the_mean_size": 16.2, "mean_absolute_difference_in_changes_between_members_as_percent_of_their_mean_size": 8.6}}}]}